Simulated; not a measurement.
{"what": "One O atom of 25 eV hits bare TiN(100), along the normal, as an ion from a plasma would", "aimed_at": "a point 0.1 Å from the highest Ti atom", "series": "Other records change one of the energy, the projectile, the angle, the aim and the surface.", "method": "Born–Oppenheimer dynamics on r²SCAN forces from plane-wave PAW DFT in VASP, at a cutoff of 400 eV, with the PAW files Ti_sv_GW, N_GW_new and O_GW_new, the Γ point, Gaussian smearing of 0.2 eV and no dipole correction. Our script moved the atoms by velocity Verlet, with a varying time step. The slab was relaxed in r²SCAN, to forces of 0.03 eV/Å, and starts at rest, with no thermal or zero-point motion. The O arrives as a neutral atom with 25 eV far from the surface, and stands for an ion that has been neutralised on its way in. It starts 1.0 Å beyond a bond's length, without spin, which the metal would soon quench, and at the speed that gives the total energy of the spin-polarised atom far away. The atoms at the slab's back are on weak springs, with friction and a mass of at least 16 daltons, so that they take up the shock as a deep solid would. Atoms over 5.3 Å to the side of the first contact have a weaker friction, which takes up what would have spread sideways, unless the projectile has touched them or they're off their sites. Spin-polarised states are tried as atoms come loose, but only for H and for those with two or more unpaired electrons when free, and not always for fast ones, which can be taken out from 1 Å beyond a bond's length. If a trial's state is lower, and the atom or group that gains the moment is loose, that gets the difference back as motion, having been pulled back by too high a state. Otherwise the difference is lost. Whatever comes clear of the slab is taken out of the cell, and its energy is corrected for the rest of its way by calculating it and the slab apart. The run ends 60 fs after the last atom had 1 eV or was on its way out, or at a limit of time or steps. It goes on for up to 510 fs after the hardest collision while a halogen, or a projectile heavier than He, is driven in and most of the energy is potential, since it may then rebound. If a bond has changed, an atom other than H is over 2 Å from its place, or the slab has gained or lost an atom, it's then relaxed with its back held, which is a sudden quench.", "surface": "The slab was cut from the bulk crystal, with 4 atomic layers. The lowest 2 are held at the bulk's places. For this impact it was repeated sideways, to 2.5 times the area and thickened by 2.1 Å of its crystal. The cell is Ti₁₀₀N₁₀₀, over 178 Å², and 8.5 Å thick. Here only 40 atoms count as its back, and the rest are free.", "known_errors": "This is one trajectory, and no yield or mean. The first collision changes smoothly with the aim and the energy, but what leaves and what damage stays can change wholly with a shift of a few tenths of an Å, as a real surface's vibrations would bring. The surface is undamaged, where one under a plasma is soon disordered. The electrons stay in their ground state, so an ion's neutralisation energy and any heating of the electrons are left out. Along the part of its path that lies no more than 1 Å outside the slab, Lindhard and Scharff's formula puts the projectile's loss to them at 0.1 eV (under 1% of its energy), which is only a rough guide for so slow an atom. The usual cells' sizes and frictions were tested with the learned potential NEP89 and a ZBL repulsion, on 780 impacts of Ar at 25 to 75 eV on 13 surfaces, against cells of about 800 to 1,500 atoms, which for the amorphous ones were wider but no deeper. The projectile's fate was the same in 97%, and the energy that it kept differed by a mean 0.4% of the impact's. Where either cell lost an atom off its top, both lost as many in about 70%. The counts of broken bonds differed by 28% of their mean. This sort of impact hasn't been checked against measurements.", "depths": "Depths count down from the host's top, which is the highest atom of its own elements in the slab at rest, outside any loose molecule, and are negative above that. Bonds are judged by distance.", "first_atoms_near_the_line_of_flight_in_r²SCAN": [{"atom": "Ti", "depth_Å": 0.18, "off_the_line_by_Å": 0.1, "bonded_to": "5 N", "its_shortest_bond_Å": 1.99, "Bader_charge_e": 1.83}, {"atom": "N", "depth_Å": 2.16, "off_the_line_by_Å": 0.1, "bonded_to": "6 Ti", "its_shortest_bond_Å": 1.99, "Bader_charge_e": -1.83}, {"atom": "Ti", "depth_Å": 4.26, "off_the_line_by_Å": 0.1, "bonded_to": "6 N", "its_shortest_bond_Å": 2.1, "Bader_charge_e": 1.81}, {"atom": "N", "depth_Å": 6.42, "off_the_line_by_Å": 0.1, "bonded_to": "6 Ti", "its_shortest_bond_Å": 2.03, "Bader_charge_e": -1.8}], "outcome_in_r²SCAN": "The O is reflected, and keeps 10.31 eV (41.2% of its energy). Nothing else leaves within 169 fs. No bond is left broken or new.", "the_trajectory_in_r²SCAN": {"fs": 169, "steps": 105, "the_projectile's_greatest_depth_Å": -0.86, "its_closest_approaches_Å": {"N": 2.25, "Ti": 1.03}, "what_came_clear": [{"what": "O", "through": "the top", "clear_after_fs": 28, "kinetic_energy_far_away_eV": 10.31, "degrees_from_the_normal": 15, "turned_by_degrees": 165, "cost_of_the_rest_of_its_way_when_taken_out_eV": 0.31}], "greatest_kinetic_energy_of_one_of_the_slab's_atoms_eV": {"Ti": {"in_the_trajectory": 14.38, "from_a_head-on_collision_of_two_free_atoms": 18.78}, "N": {"in_the_trajectory": 1.52, "from_a_head-on_collision_of_two_free_atoms": 24.89}}, "where_the_energy_is_at_the_end_eV": {"the_motion_of_all_that_left": 10.31, "the_motion_of_all_that_stayed": 5.46, "potential_energy": 6.69, "taken_up_by_friction": 2.56, "lost_by_the_total's_error": -0.02}, "some_steps": {"columns": ["fs", "the projectile's depth, Å", "its kinetic energy, eV", "its nearest atom, Å", "the slab's kinetic energy, eV", "the potential energy, eV"], "rows": [[0.5, -3.01, 25.31, "Ti 3.19", 0.0, -0.34], [4.1, -2.38, 26.4, "Ti 2.55", 0.03, -1.48], [7.6, -1.75, 28.39, "Ti 1.90", 0.22, -3.65], [11.0, -1.13, 22.09, "Ti 1.26", 0.35, 2.47], [13.0, -0.88, 2.78, "Ti 1.03", 2.28, 20.13], [18.4, -1.27, 11.99, "Ti 1.78", 14.75, -1.72], [23.7, -1.87, 11.07, "Ti 2.75", 9.94, 3.98], [65.3, null, null, null, 6.73, 7.72], [148.9, null, null, null, 6.42, 6.2]]}}, "the_hardest_collision": {"about": "The step with the greatest force on the projectile, before anything had left. Its potential energy counts from the slab at rest and the projectile far away, and is a single point in each method on r²SCAN's structures. ", "fs": 13.0, "depth_Å": -0.88, "nearest_atom": "Ti", "distance_Å": 1.03, "r²SCAN_force_eV_per_Å": 124.3, "the_projectile's_kinetic_energy_eV": 2.78, "potential_energy_eV": {"r²SCAN": 20.14, "r²SCAN+rVV10": 20.06, "PBEsol": 19.6, "RPBE": 21.01}, "the_methods'_spread": "1.41 eV, which is 6% of the impact's energy"}, "starting_structure": {"about": "36 atoms at and beneath the first contact, relaxed in r²SCAN. All places are in Cartesian Å, with x and y from the aim, and z from the host's top. The line of flight crosses x = y = 0 at z = -0.18.", "cell": [[12.673, 4.224, 0.0], [-4.224, 12.673, 0.0], [0.0, 0.0, 22.5]], "atoms": ["N 2.02 -0.03 0.00", "N -0.09 2.08 0.00", "N -0.09 -2.15 0.00", "N -2.21 -0.03 0.00", "N 4.13 2.08 0.00", "N 2.02 4.19 0.00", "N 4.13 -2.15 0.00", "N 2.02 -4.26 0.00", "N -2.21 4.19 0.00", "N -4.32 2.08 0.00", "N -2.21 -4.26 0.00", "Ti -0.09 -0.03 -0.18", "Ti 2.02 2.08 -0.18", "Ti 2.02 -2.15 -0.18", "Ti -2.21 2.08 -0.18", "Ti -2.21 -2.15 -0.18", "Ti 4.13 -0.03 -0.18", "Ti -0.09 4.19 -0.18", "Ti -0.09 -4.26 -0.18", "Ti -4.32 -0.03 -0.18", "N -0.09 -0.03 -2.16", "N 2.02 2.08 -2.16", "N 2.02 -2.15 -2.16", "N -2.21 2.08 -2.16", "N -2.21 -2.15 -2.16", "N 4.13 -0.03 -2.16", "N -0.09 4.19 -2.16", "N -0.09 -4.26 -2.16", "Ti 2.02 -0.03 -2.18", "Ti -0.09 2.08 -2.18", "Ti -0.09 -2.15 -2.18", "Ti -2.21 -0.03 -2.18", "Ti -0.09 -0.03 -4.26", "N 2.02 -0.03 -4.28", "N -0.09 2.08 -4.28", "N -0.09 -2.15 -4.28"]}, "run_times": ["r²SCAN relaxation in VASP, 2 runs (200 atoms): 3,911 to 8,617 s each on 32 vCPUs (AMD EPYC).", "single points of a free atom or molecule in VASP, in several spin states (r²SCAN) (1 atoms): 85 s on 16 vCPUs (AMD EPYC).", "a leg of a r²SCAN trajectory in VASP, 7 runs (201 atoms): 3,642 to 15,995 s each on 32 vCPUs (AMD EPYC, Intel Xeon).", "single points in VASP (r²SCAN, r²SCAN+rVV10, PBEsol, RPBE), 2 runs (200 to 201 atoms): 2,329 to 3,052 s each on 32 vCPUs (AMD EPYC).", "single points of a free atom or molecule in VASP, in several spin states (r²SCAN, r²SCAN+rVV10, PBEsol, RPBE) (1 atoms): 234 s on 16 vCPUs (AMD EPYC).", "r²SCAN single point in VASP, with Bader's charges by critic2 (200 atoms): 1,158 s on 32 vCPUs (AMD EPYC)."]}